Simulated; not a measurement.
{"what": "One Ne atom of 25 eV hits Si₀.₅Ge₀.₅(100)-(2×1), with one Cl on each dimer atom, along the normal, as an ion from a plasma would", "aimed_at": "a point 0.1 Å from the highest Si atom", "series": "Other records change one of the energy, the projectile, the angle, the aim and the surface.", "method": "Born–Oppenheimer dynamics on r²SCAN forces from plane-wave PAW DFT in VASP, at a cutoff of 400 eV, with the PAW files Si_GW, Ge_d, H_GW, Cl_h and Ne_GW, the Γ point, Gaussian smearing of 0.08 eV and no dipole correction. Our script moved the atoms by velocity Verlet, with a varying time step. The slab was relaxed in r²SCAN, to forces of 0.04 eV/Å, and starts at rest, with no thermal or zero-point motion. The Ne arrives as a neutral atom with 25 eV far from the surface, and stands for an ion that has been neutralised on its way in. The atoms at the slab's back are on weak springs, with friction and a mass of at least 16 daltons, so that they take up the shock as a deep solid would. Atoms over 6.3 Å to the side of the first contact have a weaker friction, which takes up what would have spread sideways, unless the projectile has touched them or they're off their sites. Spin-polarised states are tried as atoms come loose. They're also tried every 70 steps while a bond is broken. From 328 fs on, up to 32 more trials come every four steps while a recoil of B, C, N, O, S, Se, Mo or W that has been torn from its bonds has no moment, or has come back with a high spin (when a lower one is tried), and up to 20 of them every ten steps while a bond is broken and there's no spin. A torn recoil counts as loose. If a trial's state is lower, and the atom or group that gains the moment is loose, that gets the difference back as motion, having been pulled back by too high a state. Otherwise the difference is lost. Whatever comes clear of the slab is taken out of the cell, and its energy is corrected for the rest of its way by calculating it and the slab apart. The run ends 60 fs after the last atom had 1 eV or was on its way out, or at a limit of time or steps. It goes on for up to 510 fs after the hardest collision while a halogen, or a projectile heavier than He, is driven in and most of the energy is potential, since it may then rebound. If a bond has changed, an atom other than H is over 2 Å from its place, or the slab has gained or lost an atom, it's then relaxed with its back held, which is a sudden quench.", "surface": "The slab was cut from the bulk crystal, with 7 atomic layers and an H-capped back. The lowest 2 layers and their H are held. The alloy is one random arrangement, with each layer half Ge and every dimer Si–Ge, whereas Ge gathers at a real face. For this impact it was repeated sideways, to 2 times the area. The cell is Ge₅₆Si₅₆Cl₁₆H₃₂, over 245 Å², and 11.2 Å thick. Here only 64 atoms count as its back, and the rest are free.", "known_errors": "This is one trajectory, and no yield or mean. The first collision changes smoothly with the aim and the energy, but what leaves and what damage stays can change wholly with a shift of a few tenths of an Å, as a real surface's vibrations would bring. The surface is undamaged, where one under a plasma is soon disordered. The electrons stay in their ground state, so an ion's neutralisation energy and any heating of the electrons are left out. Along the part of its path that lies no more than 1 Å outside the slab, Lindhard and Scharff's formula puts the projectile's loss to them at 0.6 eV (2% of its energy), which is only a rough guide for so slow an atom. The usual cells' sizes and frictions were tested with the learned potential NEP89 and a ZBL repulsion, on 780 impacts of Ar at 25 to 75 eV on 13 surfaces, against cells of about 800 to 1,500 atoms, which for the amorphous ones were wider but no deeper. The projectile's fate was the same in 97%, and the energy that it kept differed by a mean 0.4% of the impact's. Where either cell lost an atom off its top, both lost as many in about 70%. The counts of broken bonds differed by 28% of their mean. This sort of impact hasn't been checked against measurements.", "depths": "Depths count down from the host's top, which is the highest atom of its own elements in the slab at rest, outside any loose molecule, and are negative above that. Bonds are judged by distance.", "first_atoms_near_the_line_of_flight_in_r²SCAN": [{"atom": "Cl", "depth_Å": -1.93, "off_the_line_by_Å": 0.64, "bonded_to": "1 Si", "its_shortest_bond_Å": 2.05, "Bader_charge_e": -0.73}, {"atom": "Si", "depth_Å": 0.0, "off_the_line_by_Å": 0.1, "bonded_to": "3 Ge and 1 Cl", "its_shortest_bond_Å": 2.05, "Bader_charge_e": 1.03}, {"atom": "Ge", "depth_Å": 1.22, "off_the_line_by_Å": 1.94, "bonded_to": "3 Ge and 1 Si", "its_shortest_bond_Å": 2.37, "Bader_charge_e": -0.12}, {"atom": "Ge", "depth_Å": 4.16, "off_the_line_by_Å": 1.29, "bonded_to": "1 Ge and 3 Si", "its_shortest_bond_Å": 2.37, "Bader_charge_e": -0.37}], "outcome_in_r²SCAN": "The Ne is reflected, and keeps 3.23 eV (12.9% of its energy). Nothing else leaves within 514 fs. Once relaxed, atoms of the slab that have moved by over 1 Å: 1 Ge and 2 Cl (the deepest began level with the host's top). The furthest move is 3.95 Å. Bonds between its remaining atoms that are broken: 2 Ge–Si and 1 Si–Cl. New ones: 1 Si–Cl and 1 Ge–Cl (2.13 to 2.54 Å).", "the_trajectory_in_r²SCAN": {"fs": 514, "steps": 204, "the_projectile's_greatest_depth_Å": -2.49, "its_closest_approaches_Å": {"Cl": 1.37, "Ge": 2.69, "Si": 2.74}, "falls_to_a_lower_electronic_state": ["0.03 eV at 328 fs"], "what_came_clear": [{"what": "Ne", "through": "the top", "clear_after_fs": 127, "kinetic_energy_far_away_eV": 3.23, "degrees_from_the_normal": 53, "turned_by_degrees": 127, "cost_of_the_rest_of_its_way_when_taken_out_eV": 0.0}], "greatest_kinetic_energy_of_one_of_the_slab's_atoms_eV": {"Si": {"in_the_trajectory": 2.63, "from_a_head-on_collision_of_two_free_atoms": 24.33}, "Ge": {"in_the_trajectory": 1.47, "from_a_head-on_collision_of_two_free_atoms": 17.02}, "Cl": {"in_the_trajectory": 12.86, "from_a_head-on_collision_of_two_free_atoms": 23.12}}, "where_the_energy_is_at_the_end_eV": {"the_motion_of_all_that_left": 3.23, "the_motion_of_all_that_stayed": 4.91, "potential_energy": 9.9, "taken_up_by_friction": 7.0, "lost_in_changes_of_electronic_state": 0.03, "lost_by_the_total's_error": -0.07}, "some_steps": {"columns": ["fs", "the projectile's depth, Å", "its kinetic energy, eV", "its nearest atom, Å", "the slab's kinetic energy, eV", "the potential energy, eV"], "rows": [[0.8, -5.06, 24.99, "Cl 3.19", 0.0, 0.01], [5.0, -4.41, 24.84, "Cl 2.56", 0.0, 0.14], [9.3, -3.76, 23.14, "Cl 1.94", 0.02, 1.81], [14.0, -3.13, 13.17, "Cl 1.43", 1.21, 10.64], [16.5, -2.9, 7.41, "Cl 1.37", 4.33, 13.34], [22.2, -2.66, 7.92, "Cl 1.84", 12.59, 4.4], [29.4, -2.56, 8.45, "Cl 2.27", 14.47, 2.07], [38.6, -2.49, 3.48, "Cl 1.74", 14.81, 6.75], [64.1, -2.99, 3.24, "Cl 2.88", 13.88, 7.93], [87.1, -3.59, 3.08, "Cl 2.53", 12.05, 9.9], [99.0, -3.96, 3.13, "Cl 2.69", 11.96, 9.78], [122.6, -4.75, 3.22, "Cl 3.45", 5.93, 15.44], [163.3, null, null, null, 6.21, 14.61], [499.3, null, null, null, 5.42, 9.62]]}}, "the_hardest_collision": {"about": "The step with the greatest force on the projectile, before anything had left. Its potential energy counts from the slab at rest and the projectile far away, and is a single point in each method on r²SCAN's structures. ", "fs": 16.5, "depth_Å": -2.9, "nearest_atom": "Cl", "distance_Å": 1.37, "r²SCAN_force_eV_per_Å": 38.4, "the_projectile's_kinetic_energy_eV": 7.41, "potential_energy_eV": {"r²SCAN": 13.34, "r²SCAN+rVV10": 13.27, "PBEsol": 12.7, "RPBE": 13.49}, "the_methods'_spread": "0.79 eV, which is 3% of the impact's energy"}, "afterwards": {"about": "The slab was relaxed in r²SCAN to forces of 0.06 eV/Å, which can leave a few tenths of an eV of strain. The lasting energy is that of this slab, and of each atom or group that was taken out, relaxed and at rest, over the untouched slab's and the free projectile's. The other methods' are single points on r²SCAN's structures. One k-point couples the damage to its periodic images, so each method's value includes +0.17 eV, by which a shifted 2×2 mesh changes r²SCAN's on the same structures.", "lasting_energy_eV (negative is downhill)": {"r²SCAN": 3.86, "r²SCAN+rVV10": 3.79, "PBEsol": 3.68, "RPBE": 4.0}, "methods_on_its_sign": "they agree", "starting_places_with_no_like_atom_within_1_Å": "1 Ge and 2 Cl", "net_moment_before_and_after_μB": [0.0, 2.0], "the_furthest_moves_of_over_1_Å": ["Cl from 0.37 -0.53 1.93 to 2.04 -3.75 0.37", "Cl from 3.14 -3.38 2.00 to 2.87 -1.12 1.92", "Ge from 3.69 -3.89 -0.04 to 4.21 -2.80 1.28"]}, "starting_structure": {"about": "36 atoms at and beneath the first contact, relaxed in r²SCAN. All places are in Cartesian Å, with x and y from the aim, and z from the host's top. The line of flight crosses x = y = 0 at z = 0.00.", "cell": [[11.067, 11.067, 0.0], [-11.067, 11.067, 0.0], [0.0, 0.0, 25.2]], "r²SCAN_gap_on_these_k-points_eV": 1.31, "atoms": ["Cl -2.38 -3.22 2.04", "Cl 3.17 2.33 2.00", "Cl 3.14 -3.38 2.00", "Cl -2.38 2.25 1.97", "Cl 0.37 -0.53 1.93", "Cl -5.09 -0.44 1.90", "Cl 5.98 -0.44 1.90", "Cl 0.40 5.07 1.85", "Si -0.09 -0.03 0.00", "Ge -2.89 -2.74 -0.01", "Si -4.61 -0.97 -0.02", "Ge 3.69 -3.89 -0.04", "Ge 2.67 2.81 -0.06", "Ge -1.83 1.71 -0.06", "Si 0.90 4.54 -0.07", "Ge 4.64 -1.97 -1.21", "Ge -3.81 -4.65 -1.21", "Ge 1.72 0.90 -1.22", "Si -0.87 3.56 -1.25", "Ge -0.99 -1.84 -1.28", "Si -3.68 0.78 -1.30", "Si 4.52 3.70 -1.30", "Si 1.86 -4.77 -1.32", "Si -5.11 2.24 -2.51", "Ge -2.31 4.99 -2.53", "Ge 3.15 -0.58 -2.55", "Si 0.45 -3.30 -2.58", "Si -2.37 -0.53 -2.77", "Ge 0.41 2.25 -2.78", "Si -0.93 -4.67 -3.93", "Ge 4.58 0.85 -3.93", "Si 1.79 -1.94 -4.02", "Si 1.82 3.63 -4.08", "Si -3.71 -1.90 -4.08", "Ge -0.99 0.83 -4.16", "Si 0.47 -0.55 -5.45"]}, "run_times": ["r²SCAN relaxation in VASP (160 atoms): 1,441 s on 32 vCPUs (AMD EPYC).", "single points of a free atom or molecule in VASP, in several spin states (r²SCAN) (1 atoms): 35 s on 16 vCPUs (AMD EPYC).", "a leg of a r²SCAN trajectory in VASP, 5 runs (161 atoms): 6,283 to 7,859 s each on 32 vCPUs (AMD EPYC, Intel Xeon).", "single points in VASP (r²SCAN, r²SCAN+rVV10, PBEsol, RPBE), 3 runs (160 to 161 atoms): 435 to 3,372 s each on 32 vCPUs (AMD EPYC).", "single points of a free atom or molecule in VASP, in several spin states (r²SCAN, r²SCAN+rVV10, PBEsol, RPBE) (1 atoms): 72 s on 16 vCPUs (AMD EPYC).", "r²SCAN relaxation in VASP, after an impact (160 atoms): 16,143 s on 32 vCPUs (AMD EPYC).", "single point in VASP (r²SCAN), 2 runs (160 atoms): 994 to 1,192 s each on 32 vCPUs (Intel Xeon).", "r²SCAN single point in VASP, with Bader's charges by critic2 (160 atoms): 455 s on 32 vCPUs (AMD EPYC)."]}